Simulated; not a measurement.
{"formula": "Y2Au3Sn", "space_group": "Pmm2", "property": "Bader charges", "method": {"name": "r²SCAN, with Bader's analysis of the density", "program": "our DFT code", "known_error": "In our tests on over 100 crystals, our DFT code's and VASP's mean charges of an element differed by 0.01 e in the median, and by about 0.3 e at most, in perchlorates, where our DFT code's match a calculation with all the electrons."}, "notes": ["Sites are numbered by element in the order of the structure's list, and are given only where an element's atoms differ by 0.05 e or more.", "A Bader charge is not an oxidation state: in a salt it's usually smaller, and in an alloy it also counts how the atoms share the space.", "Our own script averages the atoms' charges, and gives any maximum of the density on a bond between two like atoms of a non-metal or metalloid to those atoms.", "Electrons between the atoms, as in an electride, count as an atom's unless the density has a maximum there.", "The values leave out spin–orbit coupling."], "values": {"mean_charges_e": {"Y": 1.79, "Au": -1.1, "Sn": -0.3}, "charges_of_unlike_sites_e": {"Y1": 1.76, "Y2": 1.82, "Au1": -1.03, "Au2": -1.11, "Au3": -1.16}, "mean_basin_volumes_Å3": {"Y": 15.7, "Au": 25.8, "Sn": 25.8}}, "structure": {"cell": {"a": 3.519, "b": 4.631, "c": 8.266}, "sites": [["Y", "1a", 0, 0, 0], ["Y", "1b", 0, 0.5, 0.4538], ["Au", "1c", 0.5, 0, 0.3114], ["Au", "1c", 0.5, 0, 0.6398], ["Au", "1d", 0.5, 0.5, 0.1353], ["Sn", "1d", 0.5, 0.5, 0.8043]], "relaxed_in": "r²SCAN", "starting_structure": "a guess, made by putting other elements into a known structure and scaling its cell"}, "ground_state": {"method": "r²SCAN", "program": "our DFT code", "energy_above_hull_meV_per_atom": 88, "magnetic_order": "none"}, "run_times": {"this_property": ["Our DFT code, r²SCAN single point with Bader charges (6 atoms, 630 k-points): 33 s on 4 vCPUs (AMD EPYC)."]}}